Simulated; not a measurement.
{"property": "nucleation of a metal on a surface: a small cluster, flat against heaped", "metal": "Ag", "atoms": 6, "substrate": "TiN(111), with a full layer of NH in the places of the next N", "series": ["Ag clusters on TiN(111), with a full layer of NH in the places of the next N, by the number of atoms", "Clusters of 6 atoms on TiN(111), with a full layer of NH in the places of the next N, by the metal", "Clusters of 6 Ag atoms, by the substrate"], "slab": "The slab was cut from the bulk crystal, with 7 atomic layers, of which 4 are Ti. The lowest 3 are held at the bulk's places. A held layer of O covers its back. Its cell has 120 atoms. The full, ordered layer is an idealised ending.", "method": "Plane-wave PAW DFT, with a dipole correction, a 3×3 k-mesh and 0.15 eV of Gaussian smearing, from which the energies are extrapolated to none. r²SCAN+rVV10 (cutoff 570 eV) chose the structures. RPBE (510 eV) and PBEsol (510 eV) relaxed those again wherever they give a value, with no wider search. All are on r²SCAN+rVV10's lattice. In the DFT code each final energy had a search for lower electronic states with collinear spins, which doesn't try every magnetic order. There is no spin–orbit, zero-point or thermal term, and no vibrations were calculated. The free atom is in each method's lowest state, which needn't be the real atom's.", "search": "The learned potentials PET-MAD-S v1.6.0 and PET-OMat-S v1.0.0 (with D3) and a third one relaxed 490 random, grown and altered starts, and any that split or came within 4.3 Å of its periodic image was dropped. r²SCAN+rVV10 at 450 eV on a 2×2 k-mesh shifted off Γ began to relax 19 of their low structures, and went on with 8, of which 4 had the full settings. A potential also chose some of the relaxations' steps, but every structure here ends on DFT's own forces (at most 0.06 eV/Å, or 0.08 in the other relaxed methods).", "definitions": "A cluster is heaped if an atom sits on top of others, or stands over 1.2 Å above one and clearly further from the slab, so an upright one counts. Any other is called flat, and can be tilted, puckered or even three-dimensional. Either may be a saddle. One under which a bond of the slab has parted counts apart, as reacted. Reactions, alloying and defects weren't searched for. But for their difference, the energies are of the lower of flat and heaped, and a positive binding is a gain.", "known_errors": "This method missed our own marks against measurements. In r²SCAN+rVV10, dimers' binding on metals had a median error of 47% (0.09 eV; always guessing the measured median gives 34%), too strong in 6 of 14, with the right sign in 10 of 11 changes over 0.1 eV. Lone atoms' binding, nearly all on metals, had a median error of 26% (0.53 eV; always guessing the measured median gives 15%), too strong in 21 of 26, with the right sign in 48 of 62 changes over 0.1 eV. Whether the flat cluster of six is the lower gave the observed wetting in 50 of 59 pairs, and wrongly said 'wets' in 9 and 'does not wet' in 0, while guessing that metals alone are wetted gets 50. No nitride, silica or passivated face was among these. A search of twice the effort from another seed, on 25 random pairs of this sort, ended over 0.1 eV lower for 8 of 129 structures and as much higher for 1 (by at most 1.2 eV, or 11% of that one's binding against free atoms). It found 6 forms that the first hadn't, and missed 3. With a denser mesh (and a metal one layer thicker) or a wider sheet, the binding per atom of 12 clusters of four against free atoms moved by at most 0.09 eV (2%). Heaped less flat moved by at most 0.11 eV (10% of its mean size), but for one case whose new search missed the lowest heap, by 2.0 eV.", "doubts": ["Some of these results are doubtful; see the notes after them."], "energies_eV": {"heaped less flat, for the whole cluster (positive if flat is lower)": {"r²SCAN+rVV10": -0.04, "PBEsol": -0.11}, "binding per atom, against lone adatoms": {"r²SCAN+rVV10": 1.19, "RPBE": 0.92, "PBEsol": 1.1}, "binding of the last atom, against a lone adatom": {"r²SCAN+rVV10": 1.82, "RPBE": 1.54, "PBEsol": 1.55}, "energy per atom over the bulk metal": {"r²SCAN+rVV10": 1.31, "RPBE": 0.76, "PBEsol": 1.28}, "binding per atom, against free atoms": {"r²SCAN+rVV10": 1.87, "RPBE": 1.25, "PBEsol": 1.81}, "binding against two clusters, of 4 and 2 atoms": {"r²SCAN+rVV10": 1.81, "RPBE": 1.69, "PBEsol": 1.56}, "binding against two clusters, of 3 and 3 atoms": {"r²SCAN+rVV10": 1.93, "RPBE": 1.84, "PBEsol": 1.55}}, "agreement_on_the_sign": {"heaped less flat, for the whole cluster (positive if flat is lower)": "too close to tell, as a value is within 0.05 eV of zero", "binding per atom, against lone adatoms": "all 3 methods agree"}, "changes_of_form": ["In RPBE the heaped cluster became flat."], "structures_in_r²SCAN+rVV10": {"surface_cell_ang": [[10.35, 0.0], [-5.17, 8.96]], "flat": {"shape": "planar", "raised_atoms": 0, "distances_between_neighbours_ang": [2.68, 2.68, 2.68, 2.69, 2.7, 2.7, 2.74, 2.74, 2.74], "each_atom's_nearest_in_the_slab_ang": ["H 2.43", "H 2.44", "H 2.43", "H 2.54, H 2.65, H 2.71", "H 2.56, H 2.64, H 2.72", "H 2.55, H 2.65, H 2.70"], "heights_over_the_clean_slab's_highest_atom_but_H_ang": [3.23, 3.23, 3.23, 3.01, 3.02, 3.01], "largest_move_of_a_slab_atom_but_H_ang": 0.02, "bader_charge_e": -0.08, "atoms'_Hirshfeld_moments_muB": [0.0, 0.0, 0.0, 0.0, 0.0, 0.0], "moment_of_the_cell_muB": 0.0, "work_function_eV": 3.84, "binding_within_the_cluster_lifted_off_and_frozen_eV": 9.42, "binding_of_that_frozen_cluster_to_the_slab_eV": 1.73, "distance_to_its_periodic_image_ang": 5.0, "atoms_from_its_middle_ang": ["Ag -1.40 0.73 0.11", "Ag 0.07 -1.58 0.11", "Ag 1.33 0.85 0.11", "Ag 2.74 -1.43 -0.11", "Ag -2.61 -1.66 -0.11", "Ag -0.13 3.09 -0.11"], "nearest_slab_atoms_ang": ["H -0.82 1.51 -2.12", "H 1.70 -0.05 -2.12", "H -0.92 -1.45 -2.12", "H 4.33 -1.49 -2.09", "H -0.89 4.51 -2.09", "H -3.48 -3.01 -2.09", "H 1.69 2.96 -2.10", "H 1.70 -2.95 -2.10", "H -3.43 -0.01 -2.10", "N 1.71 0.01 -3.14", "N -0.88 1.49 -3.14", "N -0.87 -1.49 -3.14", "N 4.30 -1.49 -3.12", "N -0.87 4.48 -3.12", "N -3.46 -2.98 -3.12"]}, "heaped": {"shape": "three-dimensional", "raised_atoms": 3, "distances_between_neighbours_ang": [2.66, 2.66, 2.68, 2.69, 2.69, 2.7, 2.72, 2.76, 2.76], "each_atom's_nearest_in_the_slab_ang": ["H 2.72, H 2.76", "H 2.56, H 2.65", "H 2.52, H 2.89", "H 2.31, H 2.39, H 2.41, N 2.42", "H 2.63, H 2.65, H 2.93", "H 2.44"], "heights_over_the_clean_slab's_highest_atom_but_H_ang": [3.26, 3.15, 3.23, 2.03, 3.12, 3.38], "largest_move_of_a_slab_atom_but_H_ang": 0.08, "bader_charge_e": 0.02, "atoms'_Hirshfeld_moments_muB": [0.0, 0.0, 0.0, 0.0, 0.0, 0.0], "moment_of_the_cell_muB": 0.0, "work_function_eV": 3.92, "binding_within_the_cluster_lifted_off_and_frozen_eV": 9.31, "binding_of_that_frozen_cluster_to_the_slab_eV": 1.89, "distance_to_its_periodic_image_ang": 5.1, "atoms_from_its_middle_ang": ["Ag 1.29 0.97 0.23", "Ag 2.78 -1.28 0.12", "Ag 0.14 -1.53 0.20", "Ag -0.27 2.77 -1.00", "Ag -2.52 -1.69 0.09", "Ag -1.42 0.75 0.35"], "nearest_slab_atoms_ang": ["H -1.25 4.54 -2.12", "H -1.01 0.75 -2.06", "H 1.88 2.44 -2.03", "N -0.95 4.03 -2.96", "H -0.96 -1.96 -2.03", "H 1.64 -0.49 -2.03", "H -3.50 -0.46 -2.01", "H 4.24 -1.92 -2.00", "N -0.96 0.99 -3.05", "N 1.66 2.51 -3.02", "H -3.53 -3.46 -2.01", "Ti -0.09 2.53 -4.03", "H 1.60 -3.40 -2.01", "H -3.50 2.50 -2.02"]}}, "lone_adatom": {"binding_against_the_free_atom_eV": {"r²SCAN+rVV10": 0.68, "RPBE": 0.33, "PBEsol": 0.71}, "in_r²SCAN+rVV10": {"each_atom's_nearest_in_the_slab_ang": ["H 2.35, H 2.35, H 2.37"], "heights_over_the_clean_slab's_highest_atom_but_H_ang": [2.8], "largest_move_of_a_slab_atom_but_H_ang": 0.04, "bader_charge_e": -0.28, "atoms'_Hirshfeld_moments_muB": [0.0], "moment_of_the_cell_muB": 0.0, "work_function_eV": 3.9}}, "free_atom's_unpaired_electrons": {"r²SCAN+rVV10": 1.0, "RPBE": 1.0, "PBEsol": 1.0}, "bulk_metal_cohesive_energy_eV": {"r²SCAN+rVV10": 3.17, "RPBE": 2.02, "PBEsol": 3.09}, "clean_slab_in_r²SCAN+rVV10": {"work_function_eV": 2.51}, "other_runs": "Those of the lone adatom, the clean slab and the other references are in this pair's record of two atoms, and each smaller cluster's in its own.", "notes_on_the_results": {"doubts": ["The lone adatom is only metastable. A separate search found one that stretches or opens a bond of the surface, and is more strongly bound by 0.70 eV in r²SCAN+rVV10 (51% of its binding) and 0.22 eV in RPBE (40% of its binding).", "With 4, 5 and 6 Ag a learned potential gave a lower structure that came too near its periodic image, such as an endless chain, so a larger cell may hold a lower and longer shape."]}, "run_times": ["relaxations with a learned potential, and not DFT, 5 runs (126 atoms): 1 to 12 s each on one shared H100.", "search for a cluster's structures on the learned potential PET-MAD-S v1.6.0 (126 atoms): 658 s on 8 vCPUs (Intel Xeon).", "search for a cluster's structures on the learned potential PET-OMat-S v1.0.0 (126 atoms): 657 s on 8 vCPUs (AMD EPYC).", "r²SCAN+rVV10 points of a first look at a cluster, in the DFT code, 9 runs (126 atoms): 117 to 206 s each on 8 vCPUs (AMD EPYC 9755).", "r²SCAN+rVV10 points of a first look at a cluster (first steps chosen on PET-MAD-S v1.6.0, corrected to them), in the DFT code, 6 runs (126 atoms): 128 to 240 s each on 8 vCPUs (AMD EPYC 9755).", "r²SCAN+rVV10 points of a first look at a cluster (first steps chosen on PET-OMat-S v1.0.0, corrected to them), in the DFT code, 4 runs (126 atoms): 143 to 276 s each on 8 vCPUs (AMD EPYC 9755).", "r²SCAN+rVV10 points that relax a cluster (first steps chosen on PET-OMat-S v1.0.0, corrected to them), in the DFT code (126 atoms): 123 s on 8 vCPUs (AMD EPYC 9755).", "r²SCAN+rVV10 points that relax a cluster, with the search for lower states, in the DFT code, 3 runs (126 atoms): 632 to 1,605 s each on 32 vCPUs (AMD EPYC 9755, Intel Xeon).", "r²SCAN+rVV10 points that relax a cluster, with the search for lower states (first steps chosen on PET-MAD-S v1.6.0, corrected to them), in the DFT code (126 atoms): 2,004 s on 32 vCPUs (Intel Xeon).", "RPBE points that relax a cluster, with the search for lower states, in the DFT code, 3 runs (126 atoms): 342 to 806 s each on 32 vCPUs (AMD EPYC 9755, Intel Xeon).", "PBEsol points that relax a cluster, with the search for lower states, in the DFT code, 2 runs (126 atoms): 258 to 533 s each on 32 vCPUs (AMD EPYC 9755, Intel Xeon).", "r²SCAN+rVV10 single points of a cluster lifted off its slab, with the search for lower states, in the DFT code, 2 runs (6 atoms): 66 to 88 s each on 8 vCPUs (AMD EPYC 9755, Intel Xeon)."]}